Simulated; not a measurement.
{"series": "Sn at the grain boundaries of W (bcc)", "what_changes": "the boundary", "about": "These values are gathered from the members' own records, and the series may have further members that aren't given here. A pair of members is compared in the methods that have both. The methods disagree on it if two put it in opposite orders, each by more than any stated margin, and it's otherwise too close to tell if one is within that margin. Signs are counted likewise. A percentage is null where the mean size is within the margin. Agreement between methods doesn't show that they're right.", "quantities": [{"quantity": "segregation energy, in eV: the guest's lowest form at the boundary less its lowest in the bulk, so negative where it's bound", "methods_and_checks": ["r²SCAN relaxations, from a learned potential's search, with the other methods as single points on those structures, scaled to their own lattices. They're at 0 K, with one guest in a small periodic cell. In our tests on 14 cases in metals, twice the area moved the lowest segregation energy by 0.04 eV on average (6% of the mean size, and at most 0.20 eV), and the change in the work of separation by 0.05 eV on average (5% of the mean size, and at most 0.39 eV). Harder searches on other potentials found a form over 0.05 eV lower, in the bulk or at the boundary, in none of 40 random cases, and on the faces in 1 of 40. This sort missed its lab check, of segregation energies in metals. Differences between guests' enthalpies in one metal were off by 0.43 eV, or 139% of their measured size. The median of three of our higher-energy boundaries stood for a polycrystal. Ours is the lowest site's energy at 0 K, while a measurement is made hot, and averages over many sites."], "members": [{"member": "Σ3 (112)[1-10] symmetric tilt boundary", "r²SCAN": -0.46, "PBEsol": -0.41, "RPBE": -0.42}, {"member": "Σ5 (310)[001] symmetric tilt boundary", "r²SCAN": -1.03, "PBEsol": -1.02, "RPBE": -1.02}, {"member": "Σ3 (111)[1-10] symmetric tilt boundary", "r²SCAN": -1.68, "PBEsol": -1.51, "RPBE": -1.54}, {"member": "Σ5 (210)[001] symmetric tilt boundary", "r²SCAN": -1.3, "PBEsol": -1.21, "RPBE": -1.24}], "agreement": {"margin": 0.05, "all methods": {"on_each_member's_sign": {"agree": 4, "disagree": 0}, "on_each_pair's_order": {"agree": 6, "disagree": 0}}, "PBEsol against r²SCAN": {"on_each_member's_sign": {"agree": 4, "disagree": 0}, "on_each_pair's_order": {"agree": 6, "disagree": 0}, "mean_difference": 0.08, "mean_absolute_difference_as_percent_of_the_mean_size": 7.2, "mean_absolute_difference_in_changes_between_members_as_percent_of_their_mean_size": 13.2}, "RPBE against r²SCAN": {"on_each_member's_sign": {"agree": 4, "disagree": 0}, "on_each_pair's_order": {"agree": 6, "disagree": 0}, "mean_difference": 0.0625, "mean_absolute_difference_as_percent_of_the_mean_size": 5.6, "mean_absolute_difference_in_changes_between_members_as_percent_of_their_mean_size": 10.4}}}, {"quantity": "change in the ideal work of separation, in eV for each guest, when the boundary is parted into two free faces, with the guest in its lowest form on or just under either face", "methods_and_checks": ["r²SCAN relaxations, from a learned potential's search, with the other methods as single points on those structures, scaled to their own lattices. They're at 0 K, with one guest in a small periodic cell. In our tests on 14 cases in metals, twice the area moved the lowest segregation energy by 0.04 eV on average (6% of the mean size, and at most 0.20 eV), and the change in the work of separation by 0.05 eV on average (5% of the mean size, and at most 0.39 eV). Harder searches on other potentials found a form over 0.05 eV lower, in the bulk or at the boundary, in none of 40 random cases, and on the faces in 1 of 40. This sort passed its lab check, of the sign of a guest's effect on cohesion in metals. Most of those measurements are loose, and the size of the change is unchecked."], "members": [{"member": "Σ3 (112)[1-10] symmetric tilt boundary", "r²SCAN": -3.1, "PBEsol": -3.01, "RPBE": -3.0}, {"member": "Σ5 (310)[001] symmetric tilt boundary", "r²SCAN": -2.99, "PBEsol": -2.86, "RPBE": -2.84}, {"member": "Σ3 (111)[1-10] symmetric tilt boundary", "r²SCAN": -1.97, "PBEsol": -1.93, "RPBE": -1.94}, {"member": "Σ5 (210)[001] symmetric tilt boundary", "r²SCAN": -2.86, "PBEsol": -2.82, "RPBE": -2.74}], "agreement": {"margin": 0.05, "all methods": {"on_each_member's_sign": {"agree": 4, "disagree": 0}, "on_each_pair's_order": {"agree": 5, "disagree": 0, "too_close_to_tell": 1}}, "PBEsol against r²SCAN": {"on_each_member's_sign": {"agree": 4, "disagree": 0}, "on_each_pair's_order": {"agree": 5, "disagree": 0, "too_close_to_tell": 1}, "mean_difference": 0.075, "mean_absolute_difference_as_percent_of_the_mean_size": 2.7, "mean_absolute_difference_in_changes_between_members_as_percent_of_their_mean_size": 9.1}, "RPBE against r²SCAN": {"on_each_member's_sign": {"agree": 4, "disagree": 0}, "on_each_pair's_order": {"agree": 6, "disagree": 0}, "mean_difference": 0.1, "mean_absolute_difference_as_percent_of_the_mean_size": 3.7, "mean_absolute_difference_in_changes_between_members_as_percent_of_their_mean_size": 10.8}}}]}